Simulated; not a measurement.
{"formula": "KAsP2S6", "space_group": "P2_1", "property": "Bader charges", "method": {"name": "r²SCAN+rVV10, with Bader's analysis of the density", "program": "our DFT code", "known_error": "In our tests on over 100 crystals, our DFT code's and VASP's mean charges of an element differed by 0.01 e in the median, and by about 0.3 e at most, in perchlorates, where our DFT code's match a calculation with all the electrons."}, "notes": ["Sites are numbered by element in the order of the structure's list, and are given only where an element's atoms differ by 0.05 e or more.", "A Bader charge is not an oxidation state: in a salt it's usually smaller, and in an alloy it also counts how the atoms share the space.", "Our own script averages the atoms' charges, and gives any maximum of the density on a bond between two like atoms of a non-metal or metalloid to those atoms.", "The remaining notes are on the crystal's structure and ground state.", "The gap in r²SCAN+rVV10 is typically 20 to 30% too narrow, by our tests."], "structure": {"cell": {"a": 6.462, "b": 7.776, "c": 9.672, "beta": 92.86}, "sites": [["K", "2a", 0.1819, 0, 0.0127], ["As", "2a", 0.3536, 0.3284, 0.4839], ["P", "2a", 0.1849, 0.705, 0.3288], ["P", "2a", 0.2993, 0.494, 0.1953], ["S", "2a", 0.0816, 0.2898, 0.7536], ["S", "2a", 0.0945, 0.3068, 0.2226], ["S", "2a", 0.1702, 0.5827, 0.521], ["S", "2a", 0.3418, 0.5872, 0.0101], ["S", "2a", 0.396, 0.9067, 0.3382], ["S", "2a", 0.4344, 0.9336, 0.6834]], "relaxed_in": "r²SCAN+rVV10", "starting_structure": "a guess, made by putting other elements into another crystal's structure, and relaxing or resizing it with learned potentials"}, "values": {"mean_charges_e": {"K": 0.84, "As": 0.94, "P": 1.41, "S": -0.76}, "charges_of_unlike_sites_e": {"P1": 1.25, "P2": 1.56, "S1": -0.88, "S2": -0.9, "S3": -0.55, "S4": -0.99, "S5": -0.64, "S6": -0.62}, "mean_basin_volumes_Å3": {"K": 20.8, "As": 18.7, "P": 10.9, "S": 30.2}}, "ground_state": {"method": "r²SCAN+rVV10", "program": "our DFT code", "energy_above_hull_meV_per_atom": 0, "magnetic_order": "none"}, "run_times": {"this_property": ["Our DFT code, r²SCAN+rVV10 single point with Bader charges (20 atoms, 80 k-points): 23 s on 16 vCPUs (Intel Xeon)."]}}